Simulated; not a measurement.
{"reaction": "YCp3 + Al(CH3)3 → Y(CH3)Cp2 + Al(CH3)2Cp", "what": "Exchange of ligands in the gas: Cp on Y changes places with CH3 on the Al of Al(CH3)3.", "abbreviations": {"Cp": "cyclopentadienyl, C5H5"}, "about": "One reaction of two uncharged molecules in the gas. The first is a precursor for atomic layer or chemical vapour deposition, a fragment of one or the product of its earlier exchanges, and the other a co-reactant, etchant, by-product or radical that it may meet. Such reactions run where doses overlap, and are only analogues of those on a surface. The reaction was listed by rule, so the same pair may react faster in another way, and its molecules may never have been made. Each is taken as a monomer, though some, such as BH3 and many of Al's, dimerise. Formulas show which atoms are joined, and no multiple bonds.", "method": {"program": "PySCF 2.15.1, in Gaussian basis sets with density fitting. Elements beyond Kr have scalar-relativistic core potentials, and lighter ones no relativity.", "search": "The learned potential OrbMol-v2 searched each molecule's shapes, conformers and spins. It sought the path from random guesses with the bonds half made, and by drawing the free molecules together, and followed each saddle down on both sides. Isomers of one complex are taken to interconvert freely.", "structures": "The lowest few forms of each molecule and the lowest path's saddles were relaxed in ωB97X-D3(BJ), in def2-TZVP with def2-SVP on C and H. So were that path's intermediates, and the reactants' complex and the deepest one where the potential binds them by over 34 kJ/mol, in one whole spin. That functional also gave the harmonic vibrations (by finite differences), the dipoles, the Mayer bond orders and the Hirshfeld charges, whose free atoms are spherical, spin-restricted Hartree–Fock ones.", "energies": "Single points on those structures in def2-TZVPD, with no counterpoise correction. ωB97M-V is the main method, and each molecule has the spin that is lowest in it. Open shells are unrestricted, and so is a singlet saddle, pair's complex or molecule with a partly filled d shell, where ωB97X-D3(BJ) finds that lower. Those states were tested for stability only in that functional, from which the others start. The d⁰ molecules of Cr, Ru and Os were tested too, unless a doubt says otherwise, but are taken as open shells only where all four functionals prefer that by 8 kJ/mol or more, since exact exchange favours it. Other singlet molecules are restricted and untested. r²SCAN has no exact exchange, and usually puts barriers too low. Spin–orbit coupling is left out, but for the levels of free O, OH and halogen atoms, which are from separate first-order PBE0 runs in our DFT code.", "thermal_terms": "Ideal gases at 1 bar, of rigid rotors with unscaled harmonic vibrations, each in one conformer. The entropy of modes under about 100 cm⁻¹ is damped by Grimme's formula. All the methods share these terms.", "rates": "Transition-state theory from the free reactants over each saddle, with Eckart's tunnelling. That is in series with their meeting, as hard spheres 5 Å across, and with the products' parting, by detailed balance with such a meeting (or for a single product, with its falling apart at kT/h). They're forward rates, in the limit of high pressure, with any complex in a steady state. An error of 10 kJ/mol changes one eightfold at 300 °C. The shared entropies' error can be tenfold too, and isn't in the spread."}, "known_errors": ["Against measurements on small molecules, ωB97M-V missed three of our five marks. Its reaction enthalpies are off by 7 kJ/mol on average (8%) in 27 cases with no transition metal, which passed, and by 20 (24%) in 14 with one, which missed. Its 16 rates of abstraction are off threefold on average, which passed. Its 12 other rates are off twentyfold, and their changes between like cases by 106%, which missed. The worst are its only two of transition metals: Ti(NMe2)4 with NH3 is ten million times too slow, for no known reason, and Fe(CO)4 with H2, which changes spin, 20,000 times too fast. Its 20 activation energies are off by 7 kJ/mol (42%), which missed. In that order CCSD(T), which lacks that Ti case, is off by 6%, 16%, elevenfold, eightfold and 21%. Four more cases have no calculated rate. Nearly all the rates are of silanes and germanes, and none is of Mo, W, Ru, Rh or Ir, nor of an exchange between centres, a silylation, an addition to an oxo or a transfer of O.", "In 47 random cases with a rate, most of them small, a separate search from other random starts gave one over ten times higher in 1 (2%), by 300,000 times, and over ten times lower in 2.", "DFT refines only the potential's lowest saddle for a stage, unless that fails. "], "molecules": {"YCp3": {"spin": "singlet", "reacting_bonds": ["Y–C 2.64 Å, order 0.29; summed over that group's 5 donor atoms, 1.49"], "charges_e": ["Y +0.56"], "dipole_D": 0.02, "symmetry_number": 3}, "Al(CH3)3": {"spin": "singlet", "reacting_bonds": ["Al–C 1.96 Å, order 1.05"], "dipole_D": 0.01, "symmetry_number": 6}, "Y(CH3)Cp2": {"spin": "singlet", "reacting_bonds": ["Y–C 2.37 Å, order 0.95"], "charges_e": ["Y +0.62"], "dipole_D": 1.69, "symmetry_number": 1}, "Al(CH3)2Cp": {"spin": "singlet", "reacting_bonds": ["Al–C 2.26 Å, order 0.42; summed over that group's 5 donor atoms, 1.88"], "charges_e": ["Al +0.50"], "dipole_D": 0.93, "symmetry_number": 1}}, "reaction_enthalpy_at_298_K_kJ_mol": {"ωB97M-V": 121.5, "PW6B95-D3(BJ)": 122.7, "PBE0-D3(BJ)": 114.9, "r²SCAN-D4": 115.5, "range": "7.8 kJ/mol, 7% of their mean size", "signs": "agree"}, "of_which_zero_point_kJ_mol": -5.9, "ωB97M-V_reaction_free_energy_at_1_bar_kJ_mol": {"100 °C": 101.3, "200 °C": 96.3, "300 °C": 91.4, "400 °C": 86.6}, "paths": [{"whole_spin": "singlet", "tries": 88, "path": "The lowest found. A lower one may exist.", "stages": [{"no_barrier": "On the potential the free reactants can fall together into an intermediate with both the old and the new bonds with no barrier. ωB97X-D3(BJ) single points at 16 places on that approach, from +8 to -52 kJ/mol over those molecules in their lowest spins, show none over 4 kJ/mol, though one between two of them wouldn't show, and that functional and basis tend to bind more than ωB97M-V does."}, {"no_barrier": "On the potential the free products can fall together into an intermediate with both the old and the new bonds with no barrier. ωB97X-D3(BJ) single points at 24 places on that approach, from +9 to -177 kJ/mol over those molecules in their lowest spins, show none over 4 kJ/mol, though one between two of them wouldn't show, and that functional and basis tend to bind more than ωB97M-V does."}], "lowest_complexes_found": [{"what": "an intermediate with both the old and the new bonds", "enthalpy_over_the_free_reactants_at_298_K_kJ_mol": {"ωB97M-V": -32.6, "PW6B95-D3(BJ)": -41.4, "PBE0-D3(BJ)": -33.3, "r²SCAN-D4": -34.6, "range": "8.8 kJ/mol, 25% of their mean size", "signs": "agree"}, "entropy_at_298_K_J_mol_K": -189.7, "parting": ["Y–C 2.70 Å, order 0.28; summed over that group's 5 donor atoms, 1.07", "Al–C 2.02 Å, order 0.81"], "forming": ["Y–C 2.64 Å, order 0.38", "Al–C 2.24 Å, order 0.38; summed over that group's 5 donor atoms, 0.45"], "charge_on_the_first_reactants_atoms_e": 0.13}, {"what": "the reactants' complex", "enthalpy_over_the_free_reactants_at_298_K_kJ_mol": {"ωB97M-V": -43.7, "PW6B95-D3(BJ)": -43.1, "PBE0-D3(BJ)": -43.2, "r²SCAN-D4": -43.0, "range": "0.7 kJ/mol, 2% of their mean size", "signs": "agree"}, "entropy_at_298_K_J_mol_K": -160.8, "parting": ["Y–C 2.66 Å, order 0.25; summed over that group's 5 donor atoms, 1.31", "Al–C 1.96 Å, order 1.06"], "forming": ["Y–C 5.67 Å, order 0.00", "Al–C 2.45 Å, order 0.21; summed over that group's 5 donor atoms, 0.28"], "charge_on_the_first_reactants_atoms_e": 0.26}]}], "rates": {"no_saddle": "The methods enter only by the reaction's free energy, so their agreement says nothing of the rate's error.", "°C": [100, 200, 300, 400], "log10_rate_constant_cm3_per_molecule_and_s": {"ωB97M-V": [-23.8, -20.2, -17.8, -16.2], "PW6B95-D3(BJ)": [-24.0, -20.3, -18.0, -16.3], "PBE0-D3(BJ)": [-22.9, -19.5, -17.3, -15.7], "r²SCAN-D4": [-23.0, -19.5, -17.3, -15.7], "range": [1.1, 0.8, 0.7, 0.6]}, "ωB97M-V_log10_chance_per_collision": [-14.2, -10.7, -8.4, -6.8], "ωB97M-V_limited_at_300_°C_by": "the products' parting, so this is only a ceiling, and the need to line up can make the real rate far lower"}, "run_times": ["search over shapes, conformers and spins, with the learned potential OrbMol-v2, 2 runs (25 to 31 atoms): 151 to 227 s each on 16 vCPUs (AMD EPYC).", "ωB97X-D3(BJ) relaxations and vibrations, and single points in four functionals, in PySCF (31 atoms): 5,385 s on 16 vCPUs (AMD EPYC).", "search over shapes, conformers and spins, with the learned potential OrbMol-v2, 2 runs (13 to 19 atoms): 26 to 73 s each on 4 vCPUs (AMD EPYC).", "ωB97X-D3(BJ) relaxations and vibrations, and single points in four functionals, in PySCF (13 atoms): 320 s on 4 vCPUs (AMD EPYC).", "ωB97X-D3(BJ) relaxations and vibrations, and single points in four functionals, in PySCF, 2 runs (19 to 25 atoms): 802 to 3,263 s each on 8 vCPUs (AMD EPYC, Intel Xeon).", "search for a reaction's path, with the learned potential OrbMol-v2 (44 atoms): 2,678 s on 16 vCPUs (AMD EPYC).", "ωB97X-D3(BJ) single points along a path, in PySCF, 2 runs (44 atoms): 999 to 1,811 s each on 32 vCPUs (AMD EPYC, Intel Xeon).", "ωB97X-D3(BJ) relaxation of a complex, its vibrations, and single points in four functionals, in PySCF, 2 runs (44 atoms): 17,598 to 20,058 s each on 32 vCPUs (AMD EPYC)."]}